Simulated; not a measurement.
{"formula": "Mg2Pt5Cu", "space_group": "I4/mmm", "property": "plasma frequency and Fermi velocity", "method": {"name": "r²SCAN", "program": "The DFT code and BoltzTraP2 26.3.1", "known_error": "In our tests on 28 metals, its plasma frequencies missed the measured ones by 13% in the median and were mostly too high, most of all in the magnets Fe and FeSn, at 1.7 and 2.6 times the measured."}, "notes": ["BoltzTraP2 interpolated the bands from 2601 irreducible k-points. The sums over the Fermi surface are at 300 K, without spin–orbit coupling. The plasma frequency is Drude's, unscreened. All electrons are taken to have one mean free path λ, which isn't calculated. Correlations that make electrons heavier are left out."], "values": {"plasma_frequency_eV": 5.85, "rms_fermi_velocity_1e5_m_per_s": 5.93, "resistivity_times_mean_free_path_1e-16_ohm_m2": 9.25, "lowest_plasma_frequency_eV": 5.71, "highest_plasma_frequency_eV": 5.92, "resistivity_times_mean_free_path_along_best_axis_1e-16_ohm_m2": 8.96, "resistivity_times_mean_free_path_along_worst_axis_1e-16_ohm_m2": 9.89}, "structure": {"cell": {"a": 5.572, "c": 7.637}, "sites": [["Mg", "4c", 0, 0.5, 0], ["Pt", "2a", 0, 0, 0], ["Pt", "8f", 0.25, 0.25, 0.25], ["Cu", "2b", 0, 0, 0.5]], "relaxed_in": "r²SCAN", "starting_structure": "a guess, made by putting other elements into another crystal's structure, and relaxing or resizing it with learned potentials"}, "ground_state": {"method": "r²SCAN", "program": "dft", "energy_above_hull_meV_per_atom": 0, "magnetic_order": "none"}, "notes_on_the_results": {"notes": ["The plasma frequency is 5.92 eV in the ab plane and 5.71 along c, with a root mean square of 5.85. On their own k-mesh, these sums have 0.55 states per eV and atom at the Fermi level.", "The resistivity times λ is 8.96 × 10⁻¹⁶ Ω m² in the ab plane and 9.89 along c, with a harmonic mean of 9.25."]}, "run_times": {"this_property": ["r²SCAN single point with band energies, 2 runs (8 atoms, 7×7×7 k-mesh): 17 s (bands at 66 k-points) and 26 s (bands at 163 k-points) on 4 vCPUs (AMD EPYC).", "r²SCAN single point with band energies, 9 runs (8 atoms, 7×7×7 k-mesh): from 10 s (bands at 405 k-points) to 18 s (bands at 867 k-points) on 16 vCPUs (AMD EPYC), summing to 2.2 min.", "BoltzTraP2, band interpolation and Boltzmann transport, 5 runs (8 atoms, 8 bands): from 12 s (66 irreducible k-points) to 67 s (2,601 irreducible k-points) on 4 vCPUs (AMD EPYC), summing to 2.1 min.", "Together these used 46 vCPU-minutes."]}}